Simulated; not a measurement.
{"material": "Fm-3m Th(100) on P2₁2₁2₁ Rb₂Se₅(001)", "family": "metals on semiconductors and insulators", "design": {"substrate": "Rb2Se5", "film": "Th", "fit": 1}, "method": "Our DFT code. r²SCAN+rVV10 with PAW at 480 eV and a dipole correction, on two stoichiometric slabs that meet at one interface, in vacuum. A metal's slab is about 12 Å thick, and another's about 18 to 22 Å, or less in the densest crystals. The learned potential PET-MAD, with D3, thins the strained film, relaxes each slab's far face, and searches the placings of a few stored endings. It moves a magnetic metal, and some other magnets, only as a whole, and those thin as a usual metal does. For up to three pairs of endings, DFT then relaxes up to 6 Å on each side of the interface, with the rest of the film rigid, and the same atoms of each slab alone. The values are those of the pair with the highest work of separation less the cost of its two cuts, which is the potential's less what the bare slabs gain in DFT. Band edges are the unstrained bulk crystals' in HSE06, plus spin–orbit shifts from r²SCAN in VASP where an element is as heavy as Cu (in a magnet, only with Se, Br, Te or I). They are lined up by the atoms' potentials in each slab's middle, and followed to the interface along any field there. Where a metal's carriers enter r²SCAN's own bands, they are read just behind the relaxed atoms. The crystals were relaxed once beforehand in VASP's r²SCAN+rVV10, and PET-MAD ranked their faces.", "check_against_measurements": {"summary": "The barriers were compared with published measurements on 249 pairs, whatever face was measured and with a pair's two barriers related by its measured gap, and were 0.45 eV off for electrons and 0.53 for holes (root mean square), with the largest misses on wide gaps. Their differences between two substrates under one metal beat predicting none, though for electrons only narrowly without the gaps of over 5 eV, but those between two metals on one substrate didn't: they were 0.44 eV off against 0.38, though 70% of those measured at 0.2 eV or more had the right sign. The works were compared with those of 62 pairs, mostly from liquid drops on ceramics or glass and then raised by 28% (the median by which the solid metals' calculated surface energies exceed their liquids' measured surface tensions), and were 0.76 J/m² too high on average, most of all on nitrides, SiC and diamond, and their differences were worse than predicting none (1.04 against 0.54 J/m²). The dipole is unchecked. Where two metals' barriers were calculated to differ by 0.65 eV or more, the measured difference was typically a third of that, so a ranking of metals is the calculation's, and may not hold in real contacts. The 25 electron barriers that were calculated at 0.6 eV or less, with 1.5 eV or more for holes, were 0.5 eV too low on average. About a fifth of the library was added after this comparison: most of its magnets, ordered alloys and semimetals, every crystal of over 24 atoms, and those with Pr, Nd or a noble gas. Eleven electron barriers with those metals, seven of them Cr's, were then 0.77 eV off, or 0.43 without Cr on BN, which was 2.2 eV too low. Three more were stopped unfinished.", "properties": {"electron barrier": {"bar": "missed, with an error in a change of substrate of 0.63 eV, against a bar of 0.40 and 1.31 for predicting no change", "least_change_taken_as_resolved": "0.65 eV"}, "hole barrier": {"bar": "missed, with an error in a change of substrate of 0.80 eV, against a bar of 0.40 and 1.71 for predicting no change", "least_change_taken_as_resolved": "0.8 eV"}}, "failed": {"a barrier's change between two metals on one substrate": "an error of 0.44 eV, against a bar of 0.40 and 0.38 for predicting no change", "work of separation": "an error in a change of 1.04 J/m², against a bar of 0.45 and 0.54 for predicting no change"}}, "known_limit": "Against measurements of liquid metals on crystals with a gap, this method's works of separation did worse than predicting no change. They are those of ideal, clean faces, and can be many times the measured ones, above all on diamond, SiC and nitrides.", "no_result": "The band edges of bulk Rb₂Se₅ couldn't be calculated, so no DFT was run on the interface. The electrons did not reach self-consistency.", "run_times": ["structure search with the learned potential PET-MAD and D3 (62 atoms): 156 s on 16 vCPUs (Intel Xeon).", "r²SCAN+rVV10 potentials and edges of a bulk crystal in our DFT code (28 atoms): 22 s on 16 vCPUs (AMD EPYC).", "HSE06 band edges of a bulk crystal in our DFT code (28 atoms): 33 s on 60 vCPUs (AMD EPYC).", "a step, with no result: 577 s on 16 vCPUs (AMD EPYC)."]}